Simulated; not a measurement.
{"series": "Zr at the Σ5 (210)[001] symmetric tilt boundary of fcc metals", "what_changes": "the host", "about": "These values are gathered from the members' own records, and the series may have further members that aren't given here. A pair of members is compared in the methods that have both. The methods disagree on it if two put it in opposite orders, each by more than any stated margin, and it's otherwise too close to tell if one is within that margin. Signs are counted likewise. A percentage is null where the mean size is within the margin. Agreement between methods doesn't show that they're right.", "quantities": [{"quantity": "segregation energy, in eV: the guest's lowest form at the boundary less its lowest in the bulk, so negative where it's bound", "methods_and_checks": ["r²SCAN relaxations, from a learned potential's search, with the other methods as single points on those structures, scaled to their own lattices. They're at 0 K, with one guest in a small periodic cell. In our tests on 14 cases in metals, twice the area moved the lowest segregation energy by 0.04 eV on average (6% of the mean size, and at most 0.20 eV), and the change in the work of separation by 0.05 eV on average (5% of the mean size, and at most 0.39 eV). Harder searches on other potentials found a form over 0.05 eV lower, in the bulk or at the boundary, in none of 40 random cases, and on the faces in 1 of 40. This sort missed its lab check, of segregation energies in metals. Differences between guests' enthalpies in one metal were off by 0.43 eV, or 139% of their measured size. The median of three of our higher-energy boundaries stood for a polycrystal. Ours is the lowest site's energy at 0 K, while a measurement is made hot, and averages over many sites."], "members": [{"member": "Cu", "r²SCAN": -1.11, "PBEsol": -1.08, "RPBE": -0.88}, {"member": "Rh", "r²SCAN": -0.63, "PBEsol": -0.7, "RPBE": -0.57}], "agreement": {"margin": 0.05, "all methods": {"on_each_member's_sign": {"agree": 2, "disagree": 0}, "on_each_pair's_order": {"agree": 1, "disagree": 0}}, "PBEsol against r²SCAN": {"on_each_member's_sign": {"agree": 2, "disagree": 0}, "on_each_pair's_order": {"agree": 1, "disagree": 0}, "mean_difference": -0.02, "mean_absolute_difference_as_percent_of_the_mean_size": 5.7, "mean_absolute_difference_in_changes_between_members_as_percent_of_their_mean_size": 20.8}, "RPBE against r²SCAN": {"on_each_member's_sign": {"agree": 2, "disagree": 0}, "on_each_pair's_order": {"agree": 1, "disagree": 0}, "mean_difference": 0.145, "mean_absolute_difference_as_percent_of_the_mean_size": 16.7, "mean_absolute_difference_in_changes_between_members_as_percent_of_their_mean_size": 35.4}}}, {"quantity": "change in the ideal work of separation, in eV for each guest, when the boundary is parted into two free faces, with the guest in its lowest form on or just under either face", "methods_and_checks": ["r²SCAN relaxations, from a learned potential's search, with the other methods as single points on those structures, scaled to their own lattices. They're at 0 K, with one guest in a small periodic cell. In our tests on 14 cases in metals, twice the area moved the lowest segregation energy by 0.04 eV on average (6% of the mean size, and at most 0.20 eV), and the change in the work of separation by 0.05 eV on average (5% of the mean size, and at most 0.39 eV). Harder searches on other potentials found a form over 0.05 eV lower, in the bulk or at the boundary, in none of 40 random cases, and on the faces in 1 of 40. This sort passed its lab check, of the sign of a guest's effect on cohesion in metals. Most of those measurements are loose, and the size of the change is unchecked."], "members": [{"member": "Cu", "r²SCAN": 0.65, "PBEsol": 0.67, "RPBE": 0.78}, {"member": "Rh", "note": "In r²SCAN, on the faces, the cell without the guest is magnetic, which may be an artefact.", "r²SCAN": 0.14, "PBEsol": 0.02, "RPBE": 0.3}], "agreement": {"margin": 0.05, "all methods": {"on_each_member's_sign": {"agree": 1, "disagree": 0, "too_close_to_tell": 1}, "on_each_pair's_order": {"agree": 1, "disagree": 0}}, "PBEsol against r²SCAN": {"on_each_member's_sign": {"agree": 1, "disagree": 0, "too_close_to_tell": 1}, "on_each_pair's_order": {"agree": 1, "disagree": 0}, "mean_difference": -0.05, "mean_absolute_difference_as_percent_of_the_mean_size": 17.7, "mean_absolute_difference_in_changes_between_members_as_percent_of_their_mean_size": 27.5}, "RPBE against r²SCAN": {"on_each_member's_sign": {"agree": 2, "disagree": 0}, "on_each_pair's_order": {"agree": 1, "disagree": 0}, "mean_difference": 0.145, "mean_absolute_difference_as_percent_of_the_mean_size": 36.7, "mean_absolute_difference_in_changes_between_members_as_percent_of_their_mean_size": 5.9}}}]}